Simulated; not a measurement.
{"formula": "Zr3V2Ga3", "space_group": "P6_3/mcm", "property": "altermagnetism and spin splitting", "method": {"name": "r²SCAN", "program": "dft", "known_error": "Its classing of a given order agreed with a second analysis for all 137 antiferromagnets in our tests, so it is as sure as the calculated order and structure."}, "notes": ["The remaining notes are on the crystal's structure and ground state.", "r²SCAN can give a metal moments that are too large, or that the real one lacks, and can choose the wrong order."], "caution": "The crystal's structure or ground state is in some doubt; see the notes after the results.", "values": {"is_altermagnet": false, "largest_spin_moment_within_a_sphere_μB": 1.68, "best_other_order_less_best_altermagnet_meV_per_magnetic_atom": -33}, "structure": {"cell": {"a": 7.868, "c": 5.329}, "sites": [["Zr", "6g", 0.2475, 0, 0.25], ["V", "4d", "1/3", "2/3", 0], ["Ga", "6g", 0.599, 0, 0.25]], "relaxed_in": "r²SCAN", "starting_structure": "a guess, made by putting other elements into a known structure and scaling its cell"}, "ground_state": {"method": "r²SCAN", "program": "dft", "energy_above_hull_meV_per_atom": 27, "magnetic_order": "antiferromagnetic"}, "notes_on_the_results": {"notes": ["In the calculated order, spins are opposed in all of the V–V pairs at 2.66 Å. The real crystal's pattern can be another.", "It isn't an altermagnet, since a translation takes one spin's atoms to the other's, which makes the two spins' bands the same at every k-point. Of the orders that were searched, the best altermagnet lies 33 meV per V higher. That compares the best order of each sort on the structure and k-points of the search's rougher runs, and so leaves out what each gains by relaxing.", "The remaining notes are on the crystal's structure and ground state.", "In its magnetic order, a distortion shifts atoms by up to 0.03 Å, which is averaged out in the structure that is given."]}}